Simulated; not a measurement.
{"series": "Wet etching by NH₂O⁻, with 3 further water molecules: Si–SiH₃, with F or SiH₃ on the centre", "what_changes": "the number of SiH₃ groups on the centre", "about": "These values are gathered from the members' own records, and the series may have further members that aren't given here. A pair of members is compared in the methods that have both. The methods disagree on it if two put it in opposite orders, each by more than any stated margin, and it's otherwise too close to tell if one is within that margin. Signs are counted likewise. A percentage is null where the mean size is within the margin. Agreement between methods doesn't show that they're right.", "quantities": [{"quantity": "the free-energy barrier at 25 °C, in kJ/mol, as the largest rise from the separate reactants, their complex or an intermediate", "methods_and_checks": ["Each cluster is a free molecule, whose name gives the bond that breaks after a dash, or as atoms 1 and 2 of its SMILES, and one step's rate isn't a film's etch rate. The functionals' values are def2-TZVPD single points by PySCF 2.15.1, in SMD water unless another continuum is named, on B3LYP-D4's structures, which a learned potential proposed, and with B3LYP-D4's vibrations. Any CCSD(T) is Psi4 1.11's DLPNO, with MP2's correction to the basis limit and ωB97M-V's solvation. The separate reactants are the cluster alone, and the etchant with its waters, each at 1 mol/L but for water, which is pure. Every method's barrier is along the path whose top is the lowest found by ωB97M-V, though it may start from a minimum beside that path, and every method's highest free energy is on that same path, which needn't be the lowest by the other methods. These calculations missed their check against measurements. ωB97M-V's barriers are 13 kJ/mol (17%) off on average for molecules in water, and order 49 of 53 clearly different pairs rightly, but its differences are about as far off as the measured ones are large. Against films' etch rates it's 27 kJ/mol (30%) off for Si, Ge and their compounds, and 44 (54%) too low for metals' oxides. It orders only 24 of 35 clear pairs of films rightly, and wrongly makes nitride faster than silica in dilute HF, and Ge slower than Si in H₂O₂."], "members": [{"member": "SiF₃–SiH₃", "note": "Associative. Its record lists a doubt.", "ωB97M-V": 46.3, "PBE0-D3(BJ)": 48.4, "r²SCAN-D4": 45.1, "LC-ωPBE-D3(BJ)": 57.0, "CCSD(T)": 52.7, "ωB97M-V in C-PCM": 51.7}, {"member": "Si(SiH₃)₂F–SiH₃", "note": "Associative. Its record lists a doubt.", "ωB97M-V": 72.1, "PBE0-D3(BJ)": 66.3, "r²SCAN-D4": 64.4, "LC-ωPBE-D3(BJ)": 85.2}, {"member": "Si(SiH₃)₃–SiH₃", "note": "Associative.", "ωB97M-V": 96.4, "PBE0-D3(BJ)": 105.4, "r²SCAN-D4": 100.0, "LC-ωPBE-D3(BJ)": 115.4, "ωB97M-V in C-PCM": 92.4}]}, {"quantity": "the path's highest free energy above the separate reactants at 25 °C, in kJ/mol", "methods_and_checks": ["Each cluster is a free molecule, whose name gives the bond that breaks after a dash, or as atoms 1 and 2 of its SMILES, and one step's rate isn't a film's etch rate. The functionals' values are def2-TZVPD single points by PySCF 2.15.1, in SMD water unless another continuum is named, on B3LYP-D4's structures, which a learned potential proposed, and with B3LYP-D4's vibrations. Any CCSD(T) is Psi4 1.11's DLPNO, with MP2's correction to the basis limit and ωB97M-V's solvation. The separate reactants are the cluster alone, and the etchant with its waters, each at 1 mol/L but for water, which is pure. Every method's barrier is along the path whose top is the lowest found by ωB97M-V, though it may start from a minimum beside that path, and every method's highest free energy is on that same path, which needn't be the lowest by the other methods. These calculations missed their check against measurements. ωB97M-V's barriers are 13 kJ/mol (17%) off on average for molecules in water, and order 49 of 53 clearly different pairs rightly, but its differences are about as far off as the measured ones are large. Against films' etch rates it's 27 kJ/mol (30%) off for Si, Ge and their compounds, and 44 (54%) too low for metals' oxides. It orders only 24 of 35 clear pairs of films rightly, and wrongly makes nitride faster than silica in dilute HF, and Ge slower than Si in H₂O₂."], "members": [{"member": "SiF₃–SiH₃", "ωB97M-V": 46.3, "PBE0-D3(BJ)": 48.4, "r²SCAN-D4": 45.1, "LC-ωPBE-D3(BJ)": 49.0, "CCSD(T)": 51.4, "ωB97M-V in C-PCM": 51.7}, {"member": "Si(SiH₃)₂F–SiH₃", "ωB97M-V": 35.2, "PBE0-D3(BJ)": 43.0, "r²SCAN-D4": 38.6, "LC-ωPBE-D3(BJ)": 52.5}, {"member": "Si(SiH₃)₃–SiH₃", "ωB97M-V": 96.4, "PBE0-D3(BJ)": 105.4, "r²SCAN-D4": 100.0, "LC-ωPBE-D3(BJ)": 115.4, "ωB97M-V in C-PCM": 92.4}]}]}